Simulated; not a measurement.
{"formula": "Al2B24C", "space_group": "Pnn2", "property": "orbital make-up of the electronic states", "method": {"name": "r²SCAN, with Löwdin's projections of the states", "program": "our DFT code", "known_error": "In our tests on 61 crystals, our DFT code and VASP agreed within 0.05 eV on a centre and 1 point on a share nine times in ten, but another choice of orbitals often changes a share by 10 to 60% of itself, and typically moves a centre by 0.1 eV, or by 0.3 for an early metal's d and 0.7 for a metal's p."}, "notes": ["Our DFT code projects the states on free atoms' orbitals, made orthogonal by Löwdin's method, and our own script averages over energy, so counts and shares are approximate.", "A shell's centre is the mean energy of the middle 80% of its filled states, over all its element's atoms, and its marks are the means around their 10% and 90% points. Its count includes its share of the bonds, so a formally empty shell has one too.", "Energies are from the Fermi level, and states are counted down to −17 eV. A shell may have gaps between its marks, so its centre is a mean and needn't be a level. Weight in a distant band can pull a mark far out, and the centre too.", "Densities of states are of both spins, and are converged to about 5%, except beside narrow peaks and in dips. Those at the Fermi level are averaged over about 0.1 eV, so beside a steep edge they take in its tail.", "The rest of the states lies in shells that aren't named, such as most elements' outer s, or in no orbital, as between the atoms."], "values": {"filled_shells": {"Al 3p": {"electrons_per_atom": 1.2, "centre_eV": null, "lower_mark_eV": null, "upper_mark_eV": -3.6}, "B 2p": {"electrons_per_atom": 2.3, "centre_eV": -7.51, "lower_mark_eV": null, "upper_mark_eV": -4.0}, "C 2p": {"electrons_per_atom": 3.4, "centre_eV": -6.91, "lower_mark_eV": -11.3, "upper_mark_eV": -4.0}}, "states_at_the_fermi_level_per_eV_per_atom": 0.16, "mean_states_per_eV_per_atom_in_ranges_from_the_fermi_level": {"−1.5 to 0 eV": 0.049, "−0.3 to 0 eV": 0.15, "0 to 0.3 eV": 0.21, "0 to 1.5 eV": 0.21}, "shares_at_the_fermi_level_percent": {"B 2p": 72, "Al 3p": 9, "C 2p": 1, "the rest": 19}, "states_at_the_fermi_level_per_eV_per_atom_of_its_element": {"Al 3p": 0.19, "B 2p": 0.13, "C 2p": 0.027}}, "structure": {"cell": {"a": 8.886, "b": 8.892, "c": 5.09}, "sites": [["Al", "2a", 0, 0, 0], ["Al", "2b", 0, 0.5, 0.3148], ["B", "4c", 0.0813, 0.2381, 0.9747], ["B", "4c", 0.0818, 0.3286, 0.6552], ["B", "4c", 0.0872, 0.779, 0.1459], ["B", "4c", 0.0927, 0.6942, 0.4731], ["B", "4c", 0.12, 0.1326, 0.6813], ["B", "4c", 0.1252, 0.887, 0.4396], ["B", "4c", 0.1749, 0.4233, 0.9601], ["B", "4c", 0.1886, 0.5981, 0.1436], ["B", "4c", 0.2287, 0.0953, 0.9736], ["B", "4c", 0.2312, 0.9263, 0.1452], ["B", "4c", 0.2416, 0.2553, 0.4727], ["B", "4c", 0.249, 0.7659, 0.6455], ["C", "2a", 0, 0, 0.5724]], "relaxed_in": "r²SCAN", "starting_structure": "a guess, made by putting other elements into another crystal's structure, and relaxing or resizing it with learned potentials"}, "ground_state": {"method": "r²SCAN", "program": "our DFT code", "energy_above_hull_meV_per_atom": 57, "magnetic_order": "none"}, "notes_on_the_results": {"notes": ["Part of Al 3p lies far down, among the s bands, which pull its lower mark down to −14.8 eV, and can pull its centre too, which comes out at −9.08 eV, so neither is given as a value.", "Part of B 2p lies far down, among the s bands, which pull its lower mark down to −13.3 eV, so that isn't given as a value.", "Within 1.5 eV of the Fermi level the density of states, per eV and atom and averaged over about 0.1 eV, is highest (0.26) at +0.40 eV. Unaveraged, it is under 0.002, as in a gap or a very light band, from about −3.02 to −0.72 eV.", "The remaining notes are on the crystal's structure and ground state.", "The crystal's relaxation began in space group Pc with 54 atoms in the primitive cell, and ended within 0.03 Å of the higher symmetry of space group Pnn2.", "The ground state's Fermi level lies about 0.7 eV above a gap of about 2.3 eV, with 4 electrons between them for every 54 atoms."]}, "run_times": {"this_property": ["Our DFT code, r²SCAN single point with density of states (54 atoms, 112 k-points, 832-point k-mesh for the density of states): 3.9 min on 16 vCPUs (AMD EPYC)."]}}